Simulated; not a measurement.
{"series": "Single impacts of Ar at 50 eV on bare Cu(111), aimed at point 2 of an evenly scattered sequence", "what_changes": "the angle from the normal", "about": "These values are gathered from the members' own records, and the series may have further members that aren't given here. A pair of members is compared in the methods that have both. The methods disagree on it if two put it in opposite orders, each by more than any stated margin, and it's otherwise too close to tell if one is within that margin. Signs are counted likewise. A percentage is null where the mean size is within the margin. Agreement between methods doesn't show that they're right.", "quantities": [{"quantity": "the share of its energy that the projectile takes away, in %", "methods_and_checks": ["Each value is from one trajectory of a neutral atom into a slab at rest, by Born–Oppenheimer dynamics in VASP in the functional that is named. In r²SCAN this method passed our check against measured scattering and trapping of noble gases on Pt and W, which doesn't test damage or sputtering. The periodic cells are small, which can change what leaves and the damage. Such cells were tested against much larger ones with Ar, on a learned potential. Where either cell lost an atom off its top, both lost as many in about 70%. The counts of broken bonds differed by 28% of their mean. Bonds are judged by distance."], "members": [{"member": "0°", "note": "In r²SCAN: The Ar is reflected, and keeps 2.88 eV (5.8% of its energy). Nothing else leaves within 702 fs. Once relaxed, atoms of the slab that have moved by over 1 Å: 1 Cu (it began 2.1 Å beneath the host's top). The furthest move is 4.95 Å. Bonds between its remaining atoms that are broken: 11 Cu–Cu. New ones: 3 Cu–Cu (2.31 to 2.97 Å). Its own record lists a doubt.", "r²SCAN": 5.8}, {"member": "30°", "note": "In r²SCAN: The Ar is reflected, and keeps 8.15 eV (16.3% of its energy). Nothing else leaves within 538 fs. Once relaxed, atoms of the slab that have moved by over 1 Å: 4 Cu (the deepest began 2.1 Å beneath the host's top), of which 3 took a like atom's place. The furthest move is 3.56 Å. Bonds between its remaining atoms that are broken: 24 Cu–Cu. New ones: 18 Cu–Cu (2.51 to 2.59 Å).", "r²SCAN": 16.3}, {"member": "55°", "note": "In r²SCAN: The Ar is reflected, and keeps 36.21 eV (72.4% of its energy). Nothing else leaves within 206 fs. No bond is left broken or new.", "r²SCAN": 72.4}, {"member": "75°", "note": "In r²SCAN: The Ar is reflected, and keeps 47.69 eV (95.4% of its energy). Nothing else leaves within 210 fs. No bond is left broken or new. Its own record lists a doubt.", "r²SCAN": 95.4}]}, {"quantity": "the projectile's greatest depth beneath the host's highest atom, in Å", "methods_and_checks": ["Each value is from one trajectory of a neutral atom into a slab at rest, by Born–Oppenheimer dynamics in VASP in the functional that is named. In r²SCAN this method passed our check against measured scattering and trapping of noble gases on Pt and W, which doesn't test damage or sputtering."], "members": [{"member": "0°", "note": "Its own record lists a doubt.", "r²SCAN": 0.85}, {"member": "30°", "r²SCAN": -0.71}, {"member": "55°", "r²SCAN": -1.18}, {"member": "75°", "note": "Its own record lists a doubt.", "r²SCAN": -1.64}]}, {"quantity": "the greatest kinetic energy of any of the slab's atoms, in eV", "methods_and_checks": ["Each value is from one trajectory of a neutral atom into a slab at rest, by Born–Oppenheimer dynamics in VASP in the functional that is named. In r²SCAN this method passed our check against measured scattering and trapping of noble gases on Pt and W, which doesn't test damage or sputtering."], "members": [{"member": "0°", "note": "Its own record lists a doubt.", "r²SCAN": 15.16}, {"member": "30°", "r²SCAN": 31.68}, {"member": "55°", "r²SCAN": 9.9}, {"member": "75°", "note": "Its own record lists a doubt.", "r²SCAN": 1.15}]}, {"quantity": "the potential energy at the step with the greatest force on the projectile, in eV", "methods_and_checks": ["Single points in VASP on structures from one r²SCAN trajectory for each member, counted from the slab at rest and the projectile far away. All the methods share those structures, and what an impact leaves is partly chance, so their agreement doesn't make a jump between members a trend. No such energy has been checked against a measurement."], "members": [{"member": "0°", "note": "Its own record lists a doubt.", "r²SCAN": 21.78, "r²SCAN+rVV10": 21.48, "PBEsol": 20.81, "RPBE": 24.03}, {"member": "30°", "r²SCAN": 28.42, "r²SCAN+rVV10": 28.2, "PBEsol": 27.48, "RPBE": 29.64}, {"member": "55°", "r²SCAN": 13.63, "r²SCAN+rVV10": 13.42, "PBEsol": 13.04, "RPBE": 14.6}, {"member": "75°", "note": "Its own record lists a doubt.", "r²SCAN": 4.25, "r²SCAN+rVV10": 4.05, "PBEsol": 3.93, "RPBE": 5.14}], "agreement": {"margin": 0.2, "all methods": {"on_each_member's_sign": {"agree": 4, "disagree": 0}, "on_each_pair's_order": {"agree": 6, "disagree": 0}}, "r²SCAN+rVV10 against r²SCAN": {"on_each_member's_sign": {"agree": 4, "disagree": 0}, "on_each_pair's_order": {"agree": 6, "disagree": 0}, "mean_difference": -0.233, "mean_absolute_difference_as_percent_of_the_mean_size": 1.4, "mean_absolute_difference_in_changes_between_members_as_percent_of_their_mean_size": 0.4}, "PBEsol against r²SCAN": {"on_each_member's_sign": {"agree": 4, "disagree": 0}, "on_each_pair's_order": {"agree": 6, "disagree": 0}, "mean_difference": -0.705, "mean_absolute_difference_as_percent_of_the_mean_size": 4.1, "mean_absolute_difference_in_changes_between_members_as_percent_of_their_mean_size": 2.9}, "RPBE against r²SCAN": {"on_each_member's_sign": {"agree": 4, "disagree": 0}, "on_each_pair's_order": {"agree": 6, "disagree": 0}, "mean_difference": 1.33, "mean_absolute_difference_as_percent_of_the_mean_size": 7.8, "mean_absolute_difference_in_changes_between_members_as_percent_of_their_mean_size": 5.4}}}, {"quantity": "the lasting energy of the relaxed slab and of all that left it, in eV", "methods_and_checks": ["Single points in VASP on structures from one r²SCAN trajectory for each member, counted from the slab at rest and the projectile far away. All the methods share those structures, and what an impact leaves is partly chance, so their agreement doesn't make a jump between members a trend. No such energy has been checked against a measurement. The periodic cells are small, which can change what leaves and the damage. Such cells were tested against much larger ones with Ar, on a learned potential. Where either cell lost an atom off its top, both lost as many in about 70%. The counts of broken bonds differed by 28% of their mean. Bonds are judged by distance."], "members": [{"member": "0°", "note": "One k-point couples the damage to its periodic images, so each method's value includes +0.32 eV, by which a shifted 2×2 mesh changes r²SCAN's on the same structures. Its own record lists a doubt.", "r²SCAN": 2.02, "r²SCAN+rVV10": 2.17, "PBEsol": 2.24, "RPBE": 1.38}, {"member": "30°", "note": "One k-point couples the damage to its periodic images, so each method's value includes +0.23 eV, by which a shifted 2×2 mesh changes r²SCAN's on the same structures.", "r²SCAN": 1.83, "r²SCAN+rVV10": 1.92, "PBEsol": 1.95, "RPBE": 1.32}, {"member": "55°", "note": "No bond is left broken or new."}, {"member": "75°", "note": "No bond is left broken or new. Its own record lists a doubt."}], "agreement": {"margin": 0.3, "all methods": {"on_each_member's_sign": {"agree": 2, "disagree": 0}, "on_each_pair's_order": {"agree": 0, "disagree": 0, "too_close_to_tell": 1}}, "r²SCAN+rVV10 against r²SCAN": {"on_each_member's_sign": {"agree": 2, "disagree": 0}, "on_each_pair's_order": {"agree": 0, "disagree": 0, "too_close_to_tell": 1}, "mean_difference": 0.12, "mean_absolute_difference_as_percent_of_the_mean_size": 6.2, "mean_absolute_difference_in_changes_between_members_as_percent_of_their_mean_size": null}, "PBEsol against r²SCAN": {"on_each_member's_sign": {"agree": 2, "disagree": 0}, "on_each_pair's_order": {"agree": 0, "disagree": 0, "too_close_to_tell": 1}, "mean_difference": 0.17, "mean_absolute_difference_as_percent_of_the_mean_size": 8.8, "mean_absolute_difference_in_changes_between_members_as_percent_of_their_mean_size": null}, "RPBE against r²SCAN": {"on_each_member's_sign": {"agree": 2, "disagree": 0}, "on_each_pair's_order": {"agree": 0, "disagree": 0, "too_close_to_tell": 1}, "mean_difference": -0.575, "mean_absolute_difference_as_percent_of_the_mean_size": 29.9, "mean_absolute_difference_in_changes_between_members_as_percent_of_their_mean_size": null}}}]}